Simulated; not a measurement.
{"formula": "Y3AlVS7", "space_group": "P6_3", "property": "orbital make-up of the electronic states", "method": {"name": "r²SCAN, with Löwdin's projections of the states", "program": "our DFT code", "known_error": "In our tests on 61 crystals, our DFT code and VASP agreed within 0.05 eV on a centre and 1 point on a share nine times in ten, but another choice of orbitals often changes a share by 10 to 60% of itself, and typically moves a centre by 0.1 eV, or by 0.3 for an early metal's d and 0.7 for a metal's p."}, "notes": ["Our DFT code projects the states on free atoms' orbitals, made orthogonal by Löwdin's method, and our own script averages over energy, so counts and shares are approximate.", "A shell's centre is the mean energy of the middle 80% of its filled states, over all its element's atoms, and its marks are the means around their 10% and 90% points. Its count includes its share of the bonds, so a formally empty shell has one too.", "Energies are from the valence-band top, and states are counted down to −17 eV. A shell may have gaps between its marks, so its centre is a mean and needn't be a level. Weight in a distant band can pull a mark far out, and the centre too.", "The shares of the highest filled and the lowest empty state are means over any states that are degenerate with them. Those within 0.3 eV can differ, since a flatter band nearby can outweigh that state.", "The rest of the states lies in shells that aren't named, such as most elements' outer s, or in no orbital, as between the atoms. Most metals' empty p shells aren't projected on, so their neighbours' counts and shares take in part of that weight.", "The d shell of Y is wide enough to take in part of the neighbours' states, so its weight in the filled states can be too high.", "The remaining notes are on the crystal's structure and ground state.", "r²SCAN can choose the wrong magnetic order, or give one to a crystal that really has none."], "caution": "The crystal's structure or ground state is in some doubt; see the notes after the results.", "values": {"filled_shells": {"Y 4d": {"electrons_per_atom": 1.7, "centre_eV": null, "lower_mark_eV": null, "upper_mark_eV": -2.1}, "Al 3p": {"electrons_per_atom": 1.6, "centre_eV": null, "lower_mark_eV": null, "upper_mark_eV": -2.9}, "V 3d": {"electrons_per_atom": 3.8, "centre_eV": -1.44, "lower_mark_eV": -5.0, "upper_mark_eV": -0.2}, "S 3p": {"electrons_per_atom": 4.8, "centre_eV": -3.48, "lower_mark_eV": -5.3, "upper_mark_eV": -2.0}}, "shares_within_0.3_eV_of_the_valence_band_top_percent": {"V 3d": 76, "S 3p": 17, "Y 4d": 5, "the rest": 2}, "shares_within_0.3_eV_of_the_conduction_band_bottom_percent": {"Y 4d": 58, "V 3d": 26, "S 3p": 6, "Al 3p": 1, "the rest": 9}, "shares_of_the_highest_filled_state_percent": {"V 3d": 73, "S 3p": 21, "Y 4d": 4, "the rest": 2}, "shares_of_the_lowest_empty_state_percent": {"Y 4d": 60, "V 3d": 23, "S 3p": 6, "the rest": 11}}, "structure": {"cell": {"a": 9.629, "c": 6.156}, "sites": [["Y", "6c", 0.1535, 0.3789, 0], ["Al", "2b", "1/3", "2/3", 0.4254], ["V", "2a", 0, 0, 0.3406], ["S", "2b", "1/3", "2/3", 0.788], ["S", "6c", 0.0919, 0.5712, 0.2707], ["S", "6c", 0.1029, 0.2365, 0.5932]], "relaxed_in": "r²SCAN", "starting_structure": "a guess, made by putting other elements into another crystal's structure, and relaxing or resizing it with learned potentials"}, "ground_state": {"method": "r²SCAN", "program": "our DFT code", "energy_above_hull_meV_per_atom": 0, "magnetic_order": "antiferromagnetic"}, "notes_on_the_results": {"notes": ["Part of Y 4d lies far down, among the s bands, which pull its lower mark down to −12.9 eV, and can pull its centre too, which comes out at −4.66 eV, so neither is given as a value.", "Part of Al 3p lies far down, among the s bands, which pull its lower mark down to −13.4 eV, and can pull its centre too, which comes out at −7.79 eV, so neither is given as a value.", "The remaining notes are on the crystal's structure and ground state.", "Without a U, the gap in r²SCAN of a compound with moments on an open d shell can be several times too narrow."]}, "run_times": {"this_property": ["Our DFT code, r²SCAN single point with density of states (24 atoms, 36 k-points, 441-point k-mesh for the density of states, spin-polarised): 2.2 min on 16 vCPUs (AMD EPYC)."]}}